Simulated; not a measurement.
{"series": "Wet etching by H₂O₂ with H₃O⁺, as an oxidant, with 3 further water molecules: Si–H, with H or SiH₃ on the centre", "what_changes": "the number of SiH₃ groups on the centre", "about": "These values are gathered from the members' own records, and the series may have further members that aren't given here. A pair of members is compared in the methods that have both. The methods disagree on it if two put it in opposite orders, each by more than any stated margin, and it's otherwise too close to tell if one is within that margin. Signs are counted likewise. A percentage is null where the mean size is within the margin. Agreement between methods doesn't show that they're right.", "quantities": [{"quantity": "the free-energy barrier at 25 °C, in kJ/mol, as the largest rise from the separate reactants, their complex or an intermediate", "methods_and_checks": ["Each cluster is a free molecule, whose name gives the bond that breaks after a dash, or as atoms 1 and 2 of its SMILES, and one step's rate isn't a film's etch rate. The functionals' values are def2-TZVPD single points by PySCF 2.15.1, in SMD water unless another continuum is named, on B3LYP-D4's structures, which a learned potential proposed, and with B3LYP-D4's vibrations. Any CCSD(T) is Psi4 1.11's DLPNO, with MP2's correction to the basis limit and ωB97M-V's solvation. The separate reactants are the cluster alone, and the etchant with its waters, each at 1 mol/L but for water, which is pure. Every method's barrier is along the path whose top is the lowest found by ωB97M-V, though it may start from a minimum beside that path, and every method's highest free energy is on that same path, which needn't be the lowest by the other methods. These calculations missed their check against measurements. ωB97M-V's barriers are 13 kJ/mol (17%) off on average for molecules in water, and order 49 of 53 clearly different pairs rightly, but its differences are about as far off as the measured ones are large. Against films' etch rates it's 27 kJ/mol (30%) off for Si, Ge and their compounds, and 44 (54%) too low for metals' oxides. It orders only 24 of 35 clear pairs of films rightly, and wrongly makes nitride faster than silica in dilute HF, and Ge slower than Si in H₂O₂.", "In our oxidations by peroxides, ωB97M-V is on average 14 kJ/mol (about 12% of the barrier) above CCSD(T) at 100 highest saddles whose O–O is over 1.7 Å, by up to 49, but on average level with it at 292 shorter ones. So a barrier with a long O–O is probably too high, and its choice between two mechanisms with unlike O–O lengths is unreliable.", "The products' complex is the lowest oxidised form that was found, which may lie further steps beyond the last saddle.", "The etchant's parts start together, and the cost of bringing them together from a dilute bath is left out."], "members": [{"member": "SiH(SiH₃)₂–H", "note": "Oxidation in one step. Its zero leaves out the coming together of H₂O₂ and H₃O⁺ from a dilute bath, whose free energy is +17 kJ/mol by ωB97M-V at 1 mol/L, from three waters round each. Its record lists a doubt.", "ωB97M-V": 151.5, "PBE0-D3(BJ)": 124.6, "r²SCAN-D4": 91.3, "LC-ωPBE-D3(BJ)": 173.2, "CCSD(T)": 140.7, "ωB97M-V in C-PCM": 148.6}, {"member": "Si(SiH₃)₃–H", "note": "Oxidation in one step. Its zero leaves out the coming together of H₂O₂ and H₃O⁺ from a dilute bath, whose free energy is +17 kJ/mol by ωB97M-V at 1 mol/L, from three waters round each.", "ωB97M-V": 148.2, "PBE0-D3(BJ)": 121.4, "r²SCAN-D4": 88.2, "LC-ωPBE-D3(BJ)": 169.5, "ωB97M-V in C-PCM": 145.5}], "agreement": {"margin": 4.0, "all methods": {"on_each_member's_sign": {"agree": 2, "disagree": 0}, "on_each_pair's_order": {"agree": 0, "disagree": 0, "too_close_to_tell": 1}}, "PBE0-D3(BJ) against ωB97M-V": {"on_each_member's_sign": {"agree": 2, "disagree": 0}, "on_each_pair's_order": {"agree": 0, "disagree": 0, "too_close_to_tell": 1}, "mean_difference": -26.8, "mean_absolute_difference_as_percent_of_the_mean_size": 17.9, "mean_absolute_difference_in_changes_between_members_as_percent_of_their_mean_size": null}, "r²SCAN-D4 against ωB97M-V": {"on_each_member's_sign": {"agree": 2, "disagree": 0}, "on_each_pair's_order": {"agree": 0, "disagree": 0, "too_close_to_tell": 1}, "mean_difference": -60.1, "mean_absolute_difference_as_percent_of_the_mean_size": 40.1, "mean_absolute_difference_in_changes_between_members_as_percent_of_their_mean_size": null}, "LC-ωPBE-D3(BJ) against ωB97M-V": {"on_each_member's_sign": {"agree": 2, "disagree": 0}, "on_each_pair's_order": {"agree": 0, "disagree": 0, "too_close_to_tell": 1}, "mean_difference": 21.5, "mean_absolute_difference_as_percent_of_the_mean_size": 14.3, "mean_absolute_difference_in_changes_between_members_as_percent_of_their_mean_size": null}, "ωB97M-V in C-PCM against ωB97M-V": {"on_each_member's_sign": {"agree": 2, "disagree": 0}, "on_each_pair's_order": {"agree": 0, "disagree": 0, "too_close_to_tell": 1}, "mean_difference": -2.8, "mean_absolute_difference_as_percent_of_the_mean_size": 1.9, "mean_absolute_difference_in_changes_between_members_as_percent_of_their_mean_size": null}}}, {"quantity": "the path's highest free energy above the separate reactants at 25 °C, in kJ/mol", "methods_and_checks": ["Each cluster is a free molecule, whose name gives the bond that breaks after a dash, or as atoms 1 and 2 of its SMILES, and one step's rate isn't a film's etch rate. The functionals' values are def2-TZVPD single points by PySCF 2.15.1, in SMD water unless another continuum is named, on B3LYP-D4's structures, which a learned potential proposed, and with B3LYP-D4's vibrations. Any CCSD(T) is Psi4 1.11's DLPNO, with MP2's correction to the basis limit and ωB97M-V's solvation. The separate reactants are the cluster alone, and the etchant with its waters, each at 1 mol/L but for water, which is pure. Every method's barrier is along the path whose top is the lowest found by ωB97M-V, though it may start from a minimum beside that path, and every method's highest free energy is on that same path, which needn't be the lowest by the other methods. These calculations missed their check against measurements. ωB97M-V's barriers are 13 kJ/mol (17%) off on average for molecules in water, and order 49 of 53 clearly different pairs rightly, but its differences are about as far off as the measured ones are large. Against films' etch rates it's 27 kJ/mol (30%) off for Si, Ge and their compounds, and 44 (54%) too low for metals' oxides. It orders only 24 of 35 clear pairs of films rightly, and wrongly makes nitride faster than silica in dilute HF, and Ge slower than Si in H₂O₂.", "In our oxidations by peroxides, ωB97M-V is on average 14 kJ/mol (about 12% of the barrier) above CCSD(T) at 100 highest saddles whose O–O is over 1.7 Å, by up to 49, but on average level with it at 292 shorter ones. So a barrier with a long O–O is probably too high, and its choice between two mechanisms with unlike O–O lengths is unreliable.", "The products' complex is the lowest oxidised form that was found, which may lie further steps beyond the last saddle.", "The etchant's parts start together, and the cost of bringing them together from a dilute bath is left out."], "members": [{"member": "SiH(SiH₃)₂–H", "ωB97M-V": 151.5, "PBE0-D3(BJ)": 124.6, "r²SCAN-D4": 91.3, "LC-ωPBE-D3(BJ)": 173.2, "CCSD(T)": 140.7, "ωB97M-V in C-PCM": 148.6}, {"member": "Si(SiH₃)₃–H", "ωB97M-V": 148.2, "PBE0-D3(BJ)": 121.4, "r²SCAN-D4": 88.2, "LC-ωPBE-D3(BJ)": 169.5, "ωB97M-V in C-PCM": 145.5}], "agreement": {"margin": 4.0, "all methods": {"on_each_member's_sign": {"agree": 2, "disagree": 0}, "on_each_pair's_order": {"agree": 0, "disagree": 0, "too_close_to_tell": 1}}, "PBE0-D3(BJ) against ωB97M-V": {"on_each_member's_sign": {"agree": 2, "disagree": 0}, "on_each_pair's_order": {"agree": 0, "disagree": 0, "too_close_to_tell": 1}, "mean_difference": -26.8, "mean_absolute_difference_as_percent_of_the_mean_size": 17.9, "mean_absolute_difference_in_changes_between_members_as_percent_of_their_mean_size": null}, "r²SCAN-D4 against ωB97M-V": {"on_each_member's_sign": {"agree": 2, "disagree": 0}, "on_each_pair's_order": {"agree": 0, "disagree": 0, "too_close_to_tell": 1}, "mean_difference": -60.1, "mean_absolute_difference_as_percent_of_the_mean_size": 40.1, "mean_absolute_difference_in_changes_between_members_as_percent_of_their_mean_size": null}, "LC-ωPBE-D3(BJ) against ωB97M-V": {"on_each_member's_sign": {"agree": 2, "disagree": 0}, "on_each_pair's_order": {"agree": 0, "disagree": 0, "too_close_to_tell": 1}, "mean_difference": 21.5, "mean_absolute_difference_as_percent_of_the_mean_size": 14.3, "mean_absolute_difference_in_changes_between_members_as_percent_of_their_mean_size": null}, "ωB97M-V in C-PCM against ωB97M-V": {"on_each_member's_sign": {"agree": 2, "disagree": 0}, "on_each_pair's_order": {"agree": 0, "disagree": 0, "too_close_to_tell": 1}, "mean_difference": -2.8, "mean_absolute_difference_as_percent_of_the_mean_size": 1.9, "mean_absolute_difference_in_changes_between_members_as_percent_of_their_mean_size": null}}}]}